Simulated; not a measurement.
{"reaction": "WH2Cp2 + HI → WHCp2I + H2", "what": "Protolysis in the gas: the I of HI takes the place of H on W, and that leaves with its H.", "abbreviations": {"Cp": "cyclopentadienyl, C5H5"}, "about": "One reaction of two uncharged molecules in the gas. The first is a precursor for atomic layer or chemical vapour deposition, a fragment of one or the product of its earlier exchanges, and the other a co-reactant, etchant, by-product or radical that it may meet. Such reactions run where doses overlap, and are only analogues of those on a surface. The reaction was listed by rule, so the same pair may react faster in another way, and its molecules may never have been made. Each is taken as a monomer, though some, such as BH3 and many of Al's, dimerise. Formulas show which atoms are joined, and no multiple bonds.", "method": {"program": "PySCF 2.15.1, in Gaussian basis sets with density fitting. Elements beyond Kr have scalar-relativistic core potentials, and lighter ones no relativity.", "search": "The learned potential OrbMol-v2 searched each molecule's shapes, conformers and spins. It sought the path from random guesses with the bonds half made, and by drawing the free molecules together, and followed each saddle down on both sides. Isomers of one complex are taken to interconvert freely.", "structures": "The lowest few forms of each molecule and the lowest path's saddles were relaxed in ωB97X-D3(BJ), in def2-TZVP with def2-SVP on C and H. So were that path's intermediates, and the reactants' complex and the deepest one where the potential binds them by over 34 kJ/mol, in one whole spin. That functional also gave the harmonic vibrations (by finite differences), the dipoles, the Mayer bond orders and the Hirshfeld charges, whose free atoms are spherical, spin-restricted Hartree–Fock ones.", "energies": "Single points on those structures in def2-TZVPD, with no counterpoise correction. ωB97M-V is the main method, and each molecule has the spin that is lowest in it. Open shells are unrestricted, and so is a singlet saddle, pair's complex or molecule with a partly filled d shell, where ωB97X-D3(BJ) finds that lower. Those states were tested for stability only in that functional, from which the others start. The d⁰ molecules of Cr, Ru and Os were tested too, unless a doubt says otherwise, but are taken as open shells only where all four functionals prefer that by 8 kJ/mol or more, since exact exchange favours it. Other singlet molecules are restricted and untested. r²SCAN has no exact exchange, and usually puts barriers too low. Spin–orbit coupling is left out, but for the levels of free O, OH and halogen atoms, which are from separate first-order PBE0 runs in our DFT code.", "thermal_terms": "Ideal gases at 1 bar, of rigid rotors with unscaled harmonic vibrations, each in one conformer. The entropy of modes under about 100 cm⁻¹ is damped by Grimme's formula. All the methods share these terms.", "rates": "Transition-state theory from the free reactants over each saddle, with Eckart's tunnelling. That is in series with their meeting, as hard spheres 5 Å across, and with the products' parting, by detailed balance with such a meeting (or for a single product, with its falling apart at kT/h). They're forward rates, in the limit of high pressure, with any complex in a steady state. An error of 10 kJ/mol changes one eightfold at 300 °C. The shared entropies' error can be tenfold too, and isn't in the spread."}, "known_errors": ["Against measurements on small molecules, ωB97M-V missed three of our five marks. Its reaction enthalpies are off by 7 kJ/mol on average (8%) in 27 cases with no transition metal, which passed, and by 20 (24%) in 14 with one, which missed. Its 16 rates of abstraction are off threefold on average, which passed. Its 12 other rates are off twentyfold, and their changes between like cases by 106%, which missed. The worst are its only two of transition metals: Ti(NMe2)4 with NH3 is ten million times too slow, for no known reason, and Fe(CO)4 with H2, which changes spin, 20,000 times too fast. Its 20 activation energies are off by 7 kJ/mol (42%), which missed. In that order CCSD(T), which lacks that Ti case, is off by 6%, 16%, elevenfold, eightfold and 21%. Four more cases have no calculated rate. Nearly all the rates are of silanes and germanes, and none is of Mo, W, Ru, Rh or Ir, nor of an exchange between centres, a silylation, an addition to an oxo or a transfer of O.", "In 47 random cases with a rate, most of them small, a separate search from other random starts gave one over ten times higher in 1 (2%), by 300,000 times, and over ten times lower in 2.", "DFT refines only the potential's lowest saddle for a stage, unless that fails. "], "molecules": {"WH2Cp2": {"spin": "singlet", "reacting_bonds": ["W–H 1.70 Å, order 0.90"], "charges_e": ["W +0.17"], "dipole_D": 1.55, "symmetry_number": 2}, "HI": {"spin": "singlet", "reacting_bonds": ["H–I 1.61 Å, order 0.99"], "dipole_D": 0.51, "symmetry_number": 1}, "WHCp2I": {"spin": "singlet", "reacting_bonds": ["W–I 2.77 Å, order 0.82"], "charges_e": ["W +0.23"], "dipole_D": 5.59, "symmetry_number": 1}, "H2": {"spin": "singlet", "reacting_bonds": ["H–H 0.76 Å, order 1.00"], "dipole_D": 0.0, "symmetry_number": 2}}, "reaction_enthalpy_at_298_K_kJ_mol": {"ωB97M-V": -73.6, "PW6B95-D3(BJ)": -81.7, "PBE0-D3(BJ)": -75.7, "r²SCAN-D4": -72.3, "range": "9.4 kJ/mol, 12% of their mean size", "signs": "agree"}, "of_which_zero_point_kJ_mol": -4.0, "reaction_entropy_at_298_K_J_mol_K": -26.1, "ωB97M-V_reaction_free_energy_at_1_bar_kJ_mol": {"100 °C": -63.6, "200 °C": -60.9, "300 °C": -58.3, "400 °C": -55.8}, "paths": [{"whole_spin": "singlet", "tries": 256, "path": "The lowest found. A lower one may exist.", "stages": [{"saddle_between": "the reactants' complex and the products' complex, by descents on the potential, whose saddle is like this one", "imaginary_mode_cm-1": "617i", "enthalpy_over_the_free_reactants_at_298_K_kJ_mol": {"ωB97M-V": 84.4, "PW6B95-D3(BJ)": 71.6, "PBE0-D3(BJ)": 78.1, "r²SCAN-D4": 77.6, "range": "12.8 kJ/mol, 16% of their mean size", "signs": "agree"}, "of_which_zero_point_kJ_mol": 4.8, "entropy_at_298_K_J_mol_K": -135.6, "parting": ["W–H 2.40 Å, order 0.17", "H–I 2.60 Å, order 0.02"], "forming": ["W–I 3.53 Å, order 0.48", "H–H 0.78 Å, order 0.79"], "other_bonds_between_the_two": ["W–H 2.45 Å, order 0.17"], "charge_on_the_first_reactants_atoms_e": 0.55, "structure_Å": "W 0.00 0.00 0.00; C 1.46 -0.55 -1.58; H 1.20 -1.07 -2.50; C 1.48 0.87 -1.40; H 1.26 1.63 -2.15; C 2.01 1.12 -0.08; H 2.18 2.09 0.37; C 2.30 -0.13 0.52; H 2.60 -0.30 1.55; C 1.95 -1.18 -0.38; H 2.02 -2.24 -0.16; C -1.34 -0.96 -1.49; H -1.00 -1.39 -2.43; C -1.75 0.40 -1.30; H -1.80 1.19 -2.05; C -2.25 0.50 0.05; H -2.66 1.39 0.52; C -2.13 -0.78 0.66; H -2.31 -1.01 1.71; C -1.55 -1.69 -0.27; H -1.30 -2.72 -0.05; H -0.23 1.63 0.33; H -0.08 1.01 2.17; I 0.42 -2.28 2.67; H 0.04 0.29 2.43"}], "lowest_complexes_found": [{"what": "the reactants' complex", "enthalpy_over_the_free_reactants_at_298_K_kJ_mol": {"ωB97M-V": -28.4, "PW6B95-D3(BJ)": -32.3, "PBE0-D3(BJ)": -39.2, "r²SCAN-D4": -36.6, "range": "10.8 kJ/mol, 32% of their mean size", "signs": "agree"}, "entropy_at_298_K_J_mol_K": -132.3, "parting": ["W–H 1.71 Å, order 0.83", "H–I 1.66 Å, order 0.81"], "forming": ["W–I 4.23 Å, order 0.07", "H–H 1.64 Å, order 0.05"], "charge_on_the_first_reactants_atoms_e": 0.11}]}], "rates": {"°C": [100, 200, 300, 400], "log10_rate_constant_cm3_per_molecule_and_s": {"ωB97M-V": [-25.3, -22.7, -20.9, -19.7], "PW6B95-D3(BJ)": [-23.5, -21.2, -19.8, -18.7], "PBE0-D3(BJ)": [-24.4, -22.0, -20.3, -19.2], "r²SCAN-D4": [-24.3, -21.9, -20.3, -19.1], "range": [1.8, 1.5, 1.1, 1.0]}, "ωB97M-V_log10_chance_per_collision": [-15.6, -13.1, -11.4, -10.2], "ωB97M-V_limited_at_300_°C_by": "a saddle", "ωB97M-V_tunnelling_factor_at_the_highest_saddle": [1.3, 1.2, 1.1, 1.1]}, "run_times": ["search over shapes, conformers and spins, with the learned potential OrbMol-v2, 4 runs (2 to 23 atoms): 7 to 240 s each on 4 vCPUs (AMD EPYC, Intel Xeon).", "ωB97X-D3(BJ) relaxations and vibrations, and single points in four functionals, in PySCF, 2 runs (23 atoms): 2,770 to 6,625 s each on 8 vCPUs (AMD EPYC, Intel Xeon).", "ωB97X-D3(BJ) relaxations and vibrations, and single points in four functionals, in PySCF, 2 runs (2 atoms): 8 to 11 s each on 4 vCPUs (AMD EPYC).", "search for a reaction's path, with the learned potential OrbMol-v2, 2 runs (25 atoms): 1,441 to 1,909 s each on 16 vCPUs (AMD EPYC, Intel Xeon).", "ωB97X-D3(BJ) saddle search and vibrations, and single points in four functionals, in PySCF (25 atoms): 2,724 s on 16 vCPUs (AMD EPYC).", "ωB97X-D3(BJ) relaxation of a complex, its vibrations, and single points in four functionals, in PySCF (25 atoms): 2,657 s on 16 vCPUs (AMD EPYC)."]}